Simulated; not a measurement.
{"property": "how strain changes a point defect's energies", "host": "hexagonal La2O3", "formula": "La2O3", "defect": "a vacancy of La", "symbol": "v_La", "method": "Plane-wave PAW DFT, in a supercell of 120 sites with one k-point away from Γ, Gaussian smearing of 0.01 eV and no symmetry, at 0 K and without vibrations, dispersion or spin–orbit coupling. Each charge starts from its own lowest site, structure and spin, which a search of many sites, rebonded shapes and random moves had found in r²SCAN and HSE06, without strain and with an older build. HSE06 relaxed the atoms to 0.005 eV/Å without strain, and to 0.01 at each strain of the series. DD-r²SCAN and r²SCAN each moved the atoms again, without strain. Each method has its own lattice and elastic constants, and its cutoff's middle is 510 eV in HSE06, 570 eV in DD-r²SCAN and 570 eV in r²SCAN. DD-r²SCAN is a dielectric-dependent global hybrid on r²SCAN, whose 22.5% of exact exchange is the inverse of r²SCAN's optical permittivity. Each relaxed cell was searched for lower electronic states. A strained one starts from the unstrained structure and magnetic order, so another form may come lower under strain. Dipoles come from the stress less the perfect supercell's, averaged over the defect's own symmetry. Charged formation energies have Kumagai and Oba's correction, with r²SCAN's static permittivity and its slope in the strain. Their dipoles take the band edge's own slope, in place of the program's estimated offset.", "known_error": "Against measurements, and as a share of their mean size, HSE06 missed the volumes of 12 dopants in Si, Ge, GaAs and diamond by 20% on average, the pressure shifts of 16 levels in Si, Ge, GaAs and InP by 19%, and the traceless dipoles of 6 defects in Si and diamond by 26%, with every clear sign right. Most of those levels' shifts are largely the band's own. No other host was checked, and so no oxide or nitride.", "definitions": "Strain and stress are positive in tension. The conventional cell's a lies along x and its b in the plane of x and y, and tensors are listed as xx, yy, zz, yz, xz and xy. The elastic dipole is minus the formation energy's slope in the strain, with the atoms' chemical potentials fixed. The relaxation volume is that energy's slope in the pressure, where 1 Å³ is 6.24 meV/GPa. It's the crystal's change of volume at a fixed number of sites. An atom's listed neighbours are only its nearest, and may leave out bonds that are over about a tenth longer. So these volumes and the series leave out the new site that a vacancy's atom may take elsewhere, which its formation volume and enthalpy would include. A charged defect's values depend on where its electrons go, and have the Fermi level tied to the valence band's top unless they name the conduction band. Where a strain splits either edge, dipoles and slopes take its mean, while the series takes the highest valence state and the lowest conduction one. In this host two valleys of the valence band's top are nearly level, so its slope is a blend of theirs. Under biaxial strain the crystal is a film on the named plane with a free face, and under uniaxial stress a bar along the named direction with free sides, both by linear elasticity. Slopes are for the printed orientation under each equivalent plane or direction. The series takes at each sign the one that lowers the energy most, as if the defect could turn. The values hold only for the printed form and its copies under the host's symmetry. Any form on an unlike site or along an unlike bond wasn't strained, though it can lie close in energy and have slopes of the other sign.", "notes": ["By the search it can also take the charge -1 and 0, at which it wasn't strained.", "In HSE06 the correction for the charge's images gives +4 Å³ of the relaxation volume of the charge -3, which is less sure for that."], "host_crystal": {"space_group": "P-3m1", "a_b_c_Å": {"HSE06": [3.919, 3.919, 6.139], "DD-r²SCAN": [3.923, 3.923, 6.111], "r²SCAN": [3.935, 3.935, 6.127]}, "volume_per_atom_Å3": {"HSE06": 16.33, "DD-r²SCAN": 16.29, "r²SCAN": 16.43}, "bulk_modulus_GPa": {"HSE06": 117, "DD-r²SCAN": 121, "r²SCAN": 116}, "elastic_constants_in_HSE06_GPa": {"C11": 215, "C12": 127, "C13": 83, "C14": 35, "C24": -35, "C33": 138, "C44": 63, "C56": 35, "C66": 44}, "band_gap_eV": {"HSE06": 5.28, "DD-r²SCAN": 6.05, "r²SCAN": 4.23}, "gap_under_pressure_meV_per_GPa": {"HSE06": 5.2, "DD-r²SCAN": 3.0, "r²SCAN": 1.8}, "dipole_to_add_per_unit_charge_for_the_conduction_band_in_HSE06_eV": [3.6, 3.6, -1.3, 0.0, 0.0, 0.0]}, "states": [{"charge": -3, "net_spin_μB": 0, "structure_in_HSE06": {"point_group_within_0.1_Å": "m", "in_words": "A site of La, which in the perfect crystal has 7 neighbours at a mean 2.53 Å, is empty, with 3 O at 2.51 to 2.53 Å, 3 O at 3.03 to 3.08 Å and 1 O at 3.37 Å from its middle. The host's other largest moves are O by 0.93 Å, O by 0.38 Å, O by 0.37 Å and O by 0.32 Å.", "nearest_atoms_Å": ["O 0.00 -2.39 -0.79", "O 2.08 1.22 -0.78", "O -2.08 1.22 -0.78", "O 2.21 -1.29 1.62", "O -2.21 -1.29 1.62", "O 0.00 2.63 1.60", "O 0.00 0.03 -3.38", "O -2.21 -1.28 -4.75", "O 0.00 2.60 -4.78"]}, "elastic_dipole_eV": {"HSE06": [12.3, 12.3, 6.2, -0.1, 0.0, 0.0], "DD-r²SCAN": [11.5, 11.5, 4.7, 0.0, 0.0, 0.0], "r²SCAN": [12.4, 12.4, 2.9, 0.0, 0.0, 0.0]}, "relaxation_volume_Å3": {"HSE06": 11.6, "DD-r²SCAN": 9.6, "r²SCAN": 8.8}, "relaxation_volume_with_the_Fermi_level_at_the_conduction_band_Å3": {"HSE06": 9.1, "DD-r²SCAN": 8.1, "r²SCAN": 7.9}, "slopes_of_the_formation_energy": {"meV_per_%_of_biaxial_strain": {"(0 0 1)": {"HSE06": -171, "DD-r²SCAN": -171, "r²SCAN": -212}}, "meV_per_%_of_strain_under_uniaxial_stress": {"[1 0 0]": {"HSE06": -30, "DD-r²SCAN": -33, "r²SCAN": -41}, "[1 1 0], [0 1 0]": {"HSE06": -29, "DD-r²SCAN": -33, "r²SCAN": -41}}}}], "agreement_of_the_methods": "Each of the defect's volumes and slopes has 3 methods. Of the 5 that aren't close to zero, they agree on every sign, and their range is a median 24% of the largest size.", "series_in_HSE06": {"hydrostatic_pressure": {"volume_change_%": [-1.5, 0.0, 1.5], "pressure_GPa": [1.81, 0.0, -1.7], "band_gap_eV": [5.284, 5.28, 5.272], "charge_-3": {"change_in_formation_energy_meV": [111, 0, -138], "mean_distance_from_an_empty_site_of_La_to_its_neighbours_Å": [2.836, 2.871, 2.907]}}, "biaxial_strain_on_(0 0 1)": {"strain_%": [-2.0, -1.0, 0.0, 1.0, 2.0], "stress_GPa": [-5.24, -2.52, 0.0, 2.3, 4.39], "volume_change_per_unit_strain": 0.79, "band_gap_eV": [5.377, 5.353, 5.28, 5.163, 5.05], "rise_of_the_valence_top_beyond_its_mean_slope_meV": [62, 15, 0, 29, 56], "charge_-3": {"change_in_formation_energy_meV": [97, 114, 0, -282, -592], "mean_distance_from_an_empty_site_of_La_to_its_neighbours_Å": [2.833, 2.852, 2.871, 2.891, 2.912]}}, "uniaxial_stress_along_[1 0 0]_unless_another_is_named": {"strain_%": [-1.0, 0.0, 1.0], "stress_GPa": [-0.83, 0.0, 0.81], "volume_change_per_unit_strain": 0.13, "band_gap_eV": [5.257, 5.28, 5.249], "rise_of_the_valence_top_beyond_its_mean_slope_meV": [35, 0, 14], "charge_-3": {"direction": ["[1 1 0]", null, "[1 0 0]"], "change_in_formation_energy_meV": [-88, 0, -80], "mean_distance_from_an_empty_site_of_La_to_its_neighbours_Å": [2.868, 2.871, 2.875]}}}, "run_times": ["HSE06 relaxation and search for lower states of the perfect supercell, in the DFT code (120 atoms): 48 s on one H200.", "HSE06 relaxation and search for lower states, in the DFT code (119 atoms): 30 s on one H200.", "HSE06 relaxations and searches for lower states under strain of the perfect supercell, in the DFT code, 4 runs (120 atoms): 49 to 87 s each on one H200.", "HSE06 relaxations and searches for lower states under strain, in the DFT code (119 atoms): 188 s on one H200.", "DD-r²SCAN relaxation and search for lower states of the perfect supercell, in the DFT code (120 atoms): 39 s on one H200.", "DD-r²SCAN relaxation and search for lower states, in the DFT code (119 atoms): 37 s on one H200.", "r²SCAN relaxation and search for lower states of the perfect supercell, in the DFT code (120 atoms): 177 s on 8 vCPUs (AMD EPYC).", "r²SCAN relaxation and search for lower states, in the DFT code (119 atoms): 204 s on 8 vCPUs (AMD EPYC)."]}